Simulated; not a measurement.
{"property": "segregation of a dopant, solute or vacancy to a planar fault", "host": "AlAs", "host_structure": "zinc-blende", "fault": "intrinsic stacking fault on (1 1 1)", "guest": "Ge on a site of Al, at a charge of +1", "series": ["Guests on sites of Al at the intrinsic stacking fault on (1 1 1) in zinc-blende AlAs"], "definition": "A segregation energy is that of the cell with the guest at a site, less that with it at the reference, 12.7 Å from the fault's middle. A negative one means that the fault binds the guest. The cell has a uniform background of opposite charge, and no free carriers. The record is for this charge alone, which needn't be the stable one. The fault is polar: in r²SCAN an electron's potential energy steps by +0.049 eV across it, as the height rises towards the cation face. So a positive guest lies 0.049 eV higher anywhere below the fault, until free carriers screen the step. Its energies are shifted to count from the crystal on the other side, with the repeated cell's own field taken out. Every method takes r²SCAN's step, so they agree more than they otherwise would.", "method": "r²SCAN, with plane waves and PAW, in a fixed periodic cell of 192 sites, in which the faults lie 26 Å apart and the guest 13.9 Å from its images. The learned potential PET-MAD, which knows no charge, relaxed 20 starts, with the guest or its neighbours pushed off each site. r²SCAN relaxed every atom, from each ideal site, shaken and without symmetry. The plane waves faded out smoothly about a cutoff of 390 eV, with Gaussian smearing of 0.01 eV, and energies are taken to zero width. The k-mesh was 2×2×1, shifted off Γ. The DFT code's search for lower electronic states ran on each final structure, and included magnetic ones. HSE06 and PBEsol repeated the main sites as single points on r²SCAN's structures, at 300 and 300 eV. The structures were scaled by 0.999 for PBEsol, which brings the pure host to that functional's own volume. There is no spin–orbit coupling, and no vibration or temperature. Neighbours are listed out to 3.00 Å, or to 1.22 times the nearest one's distance if that is more.", "known_errors": "No segregation energy has been checked against a measurement. Wider or longer cells moved ten guests' energies by 0.003 eV (3%) on average, and at most by 0.019. A search with about three times the starts, and harder shakes, changed one of 32 cases drawn at random by over 0.01 eV: an interstitial H, by 0.08. None of those guests had a lone pair.", "segregation_energy_on_the_site_nearest_the_fault's_middle_eV": {"r2SCAN": 0.039, "HSE06": 0.04, "PBEsol": 0.04}, "agreement": "The methods agree on the sign. They span 0.001, or 3% of their mean size.", "lowest_site_near_the_fault": {"height_ang": 3.7, "segregation_energy_eV": {"r2SCAN": 0.014, "HSE06": 0.014, "PBEsol": 0.016}}, "sites": [{"height_ang": 0.41, "segregation_energy_eV": {"r2SCAN": 0.039, "HSE06": 0.04, "PBEsol": 0.04}, "r2SCAN": {"without_the_guest": {"stacking": "hexagonal", "neighbours_ang": "3 As at 2.461, 1 As at 2.467", "bader_charge_e": 2.11}, "neighbours_ang": "3 As at 2.460, 1 As at 2.466", "move_off_the_site_ang": 0.01, "bader_charge_e": 0.56, "gap_on_a_mesh_that_misses_the_band_edges_eV": 1.62}}, {"height_ang": -2.88, "segregation_energy_eV": {"r2SCAN": 0.049, "HSE06": 0.052, "PBEsol": 0.049}, "r2SCAN": {"without_the_guest": {"stacking": "hexagonal", "neighbours_ang": "3 As at 2.461, 1 As at 2.467", "bader_charge_e": 2.11}, "neighbours_ang": "3 As at 2.463, 1 As at 2.469", "move_off_the_site_ang": 0.0, "bader_charge_e": 0.55, "gap_on_a_mesh_that_misses_the_band_edges_eV": 1.7}}, {"height_ang": 3.7, "segregation_energy_eV": {"r2SCAN": 0.014, "HSE06": 0.014, "PBEsol": 0.016}, "r2SCAN": {"without_the_guest": {"stacking": "cubic", "neighbours_ang": "4 As at 2.459", "bader_charge_e": 2.11}, "neighbours_ang": "4 As at 2.458", "move_off_the_site_ang": 0.01, "bader_charge_e": 0.56, "gap_on_a_mesh_that_misses_the_band_edges_eV": 1.7}}, {"height_ang": 10.25, "segregation_energy_eV": {"r2SCAN": 0.0}, "r2SCAN": {"without_the_guest": {"stacking": "cubic", "neighbours_ang": "4 As at 2.459", "bader_charge_e": 2.11}, "neighbours_ang": "4 As at 2.461", "move_off_the_site_ang": 0.0, "bader_charge_e": 0.55, "gap_on_a_mesh_that_misses_the_band_edges_eV": 1.71}}, {"height_ang": -12.72, "role": "the reference", "stands_at_eV": 0.049, "r2SCAN": {"without_the_guest": {"stacking": "cubic", "neighbours_ang": "4 As at 2.459", "bader_charge_e": 2.11}, "neighbours_ang": "4 As at 2.461", "move_off_the_site_ang": 0.0, "bader_charge_e": 0.55, "gap_on_a_mesh_that_misses_the_band_edges_eV": 1.7}}], "clean_fault_r2SCAN": {"energy_mJ_per_m2": 27.0, "expansion_along_the_normal_ang": 0.024, "volume_for_each_site_ang3": 22.91}, "perfect_crystal_r2SCAN": {"space_group": "F-43m (216)", "unstrained_cell_to_which_the_indices_refer": {"a_ang": 5.679, "b_ang": 5.679, "c_ang": 5.679, "alpha": 90.0, "beta": 90.0, "gamma": 90.0}, "bulk_modulus_at_fixed_shape_and_sites_GPa": 76, "unstrained_gap_eV": 1.81}, "structures_r2SCAN": {"about": "The atoms are those nearest the guest, in Å from it, with z along the fault's normal.", "cell_ang": [[12.047, -6.955, 0.0], [0.0, 13.91, 0.0], [0.0, 0.0, 26.253]], "at_a_height_of_0.41_ang": ["Ge 0.000 0.000 0.000", "As -2.005 -1.158 -0.830", "As 0.000 2.316 -0.830", "As 2.005 -1.158 -0.830", "As 0.000 0.000 2.466", "Al 2.040 3.476 0.015", "Al 4.030 0.028 0.016", "Al -1.991 -3.505 0.015", "Al 1.990 -3.505 0.016", "Al -4.031 0.028 0.015", "Al -2.040 3.476 0.016", "Al -2.038 -1.177 3.279", "Al 0.000 2.354 3.279", "Al 2.039 -1.177 3.279", "Al -2.000 -1.155 -3.332", "Al 0.000 2.310 -3.332", "Al 2.000 -1.155 -3.332", "As 0.000 0.000 -4.140"], "at_the_reference": ["Ge 0.000 0.000 0.000", "As 0.000 0.000 2.460", "As 2.009 1.160 -0.823", "As 0.000 -2.320 -0.823", "As -2.009 1.160 -0.823", "Al 1.992 3.506 0.018", "Al 4.032 -0.027 0.018", "Al -2.040 -3.478 0.018", "Al 2.039 -3.478 0.018", "Al -4.032 -0.027 0.018", "Al -1.992 3.505 0.018", "Al 2.038 -1.176 3.277", "Al 0.000 2.353 3.277", "Al -2.038 -1.177 3.277", "Al 1.993 1.151 -3.316", "Al 0.000 -2.301 -3.316", "Al -1.993 1.151 -3.316"]}, "run_times": ["r²SCAN relaxation of the perfect crystal, in the DFT code (2 atoms): 7 s on 8 vCPUs (AMD EPYC).", "r²SCAN relaxation of a fault, with single points of it and of the perfect crystal, in the DFT code, 2 runs (16 to 28 atoms): 43 to 103 s each on 16 vCPUs (AMD EPYC).", "a search of a guest's sites and forms on the learned potential PET-MAD (192 atoms): 108 s on 16 vCPUs (AMD EPYC).", "r²SCAN runs of the wide cell without a guest, in the DFT code, 2 runs (192 atoms): 29 to 117 s each on 16 vCPUs (AMD EPYC, Intel Xeon).", "r²SCAN relaxation and single point of a guest at one site, in the DFT code, 5 runs (192 atoms): 397 to 883 s each on 16 vCPUs (Intel Xeon).", "HSE06 single points on r²SCAN's structures, in the DFT code (192 atoms): 61 s on one H100.", "PBEsol search for the perfect crystal's volume, in the DFT code (2 atoms): 4 s on 8 vCPUs (AMD EPYC).", "PBEsol single points on r²SCAN's structures, in the DFT code, 4 runs (192 atoms): 117 to 223 s each on 16 vCPUs (AMD EPYC, AMD EPYC 9755, Intel Xeon)."]}